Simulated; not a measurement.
{"formula": "Fr3Rb2AtO6", "space_group": "C2/m", "property": "relaxed structure and formation energy", "method": {"name": "r²SCAN", "program": "our DFT code", "known_error": "On oxides and halides in our tests, it missed measured formation enthalpies by 0.07 eV per atom and volumes by 1% on average."}, "notes": ["A learned potential took the relaxation's first steps, and DFT finished it. No distortion of lower symmetry was looked for, except any that an order of spins or orbitals brings, so the crystal may be unstable against one.", "The values with spin–orbit coupling rest on a further run, with no atom moved. All the others leave it out. In our tests on six compounds, our DFT code and VASP differed by 0.01 eV per atom on average in the coupling's effect on the formation energy.", "The hull is built from a list of measured and predicted phases of these elements, in the same method. Most of those were relaxed by a learned potential and then loosely by DFT, which in a few left the potential's cell as it was.", "A label such as Fr1 counts that element's sites, in the structure's order.", "Our list of phases has no other structure of this formula, so none was compared.", "Nearly all the compounds of At and Fr from which the hull is built are copies of like elements' compounds, so a missing competing phase is likelier than usual.", "Spin–orbit coupling, left out unless a result names it, is strong in At. In our r²SCAN tests it raised four astatides' formation energies by 0.2 eV per At atom, lowered KAtF₄'s by as much, and narrowed the astatides' gaps by up to 0.9 eV.", "Astatine and francium have no stable isotopes, so this crystal is radioactive.", "The gap in r²SCAN is typically 20 to 30% too narrow, by our tests."], "values": {"formation_energy_eV_per_atom": -1.155, "energy_above_hull_meV_per_atom": 3, "band_gap_eV": 1.4, "gap_is_direct": false, "least_direct_gap_eV": 1.42, "density_g_per_cm3": 6.86, "volume_Å3_per_atom": 23.12, "magnetic_order": "none", "formation_energy_with_spin_orbit_eV_per_atom": -1.099, "band_gap_with_spin_orbit_eV": 1.43, "least_direct_gap_with_spin_orbit_eV": 1.45, "dimensions_of_bonding": 3, "is_polar": false, "nearest_neighbours_Å": {"At–O": 2.02, "Rb–O": 2.9, "Fr–O": 2.98}, "neighbours": {"Fr1": "6 O (4 at 3.02 and 2 at 3.59 Å)", "Fr2": "6 O (2 at 2.98, 2 at 2.99 and 2 at 3.67 Å)", "Rb": "6 O (2 at 2.90, 2 at 2.96 and 2 at 3.01 Å)", "At": "6 O (4 at 2.02 and 2 at 2.04 Å)", "O1": "1 At at 2.04 Å, 3 Fr (2 at 2.98 and 1 at 3.59 Å) and 2 Rb at 3.01 Å", "O2": "1 At at 2.02 Å, 2 Rb at 2.90 and 2.96 Å and 3 Fr (1 at 2.99, 1 at 3.02 and 1 at 3.67 Å)"}, "shortest_distances_of_other_pairs_Å": {"Fr–Fr": 3.95, "Fr–Rb": 3.98, "Fr–At": 4.05}, "lowest_mixture_of_other_formulas": [{"formula": "Fr2Rb3AtO6", "space_group": "C2/m", "share_of_atoms": 0.667, "formation_energy_eV_per_atom": -1.18, "structure_is_by_analogy": true}, {"formula": "Fr5O6At", "space_group": "C2/m", "share_of_atoms": 0.333, "formation_energy_eV_per_atom": -1.114, "structure_is_by_analogy": true}], "energy_above_that_mixture_meV_per_atom": 3}, "structure": {"cell": {"a": 6.952, "b": 12.061, "c": 6.957, "beta": 107.96}, "sites": [["Fr", "2a", 0, 0, 0], ["Fr", "4g", 0, 0.3276, 0], ["Rb", "4h", 0, 0.1666, 0.5], ["At", "2d", 0, 0.5, 0.5], ["O", "4i", 0.3254, 0, 0.6877], ["O", "8j", 0.1778, 0.3813, 0.6711]], "relaxed_in": "r²SCAN", "before_relaxation": {"source": "a guess, made by putting other elements into another crystal's structure, with its cell estimated from like compounds, by learned potentials and a fit to DFT's volumes", "space_group": "C2/m", "cell": {"a": 6.993, "b": 12.077, "c": 6.953, "beta": 108.7}, "sites": [["Fr", "2a", 0, 0, 0], ["Fr", "4g", 0, 0.3275, 0], ["Rb", "4h", 0, 0.1662, 0.5], ["At", "2d", 0, 0.5, 0.5], ["O", "4i", 0.3209, 0, 0.6896], ["O", "8j", 0.1825, 0.3782, 0.6791]]}}, "notes_on_the_results": {"notes": ["The formation energy is relative to bcc Fr (a calculated form, as the solid has never been made), bcc Rb, solid At₂ (a calculated form, as the solid has never been made) and O₂ molecules.", "The relaxed crystal is itself among the listed phases, one built by analogy with a form of Cs₃Rb₂IO₆.", "No moments survive from a start with parallel spins.", "The band gap is indirect, from the zone-boundary point k = (0.5, 0.5, 0) to Γ. The least direct gap lies at Γ. Here k is in the reciprocal axes of the conventional cell."]}, "run_times": {"relaxation_and_ground_state": ["The learned potential PET-MAD, first guess at the structure, which DFT may not use (12 atoms): 19 s on 4 vCPUs (AMD EPYC).", "Our DFT code, r²SCAN single point, 3 runs (12 atoms): from 6 s (3×3×3 k-mesh) to 27 s (36 k-points, spin-polarised) on 4 vCPUs (AMD EPYC), summing to 50 s.", "Our DFT code, r²SCAN relaxation (12 atoms, 36 k-points, 8 steps): 51 s on 4 vCPUs (AMD EPYC).", "Our DFT code, r²SCAN single point with band energies (12 atoms, 36 k-points, bands at 64 k-points): 7 s on 16 vCPUs (AMD EPYC).", "Our DFT code, r²SCAN single point with band energies (12 atoms, 36 k-points, bands at 38 k-points): 14 s on 4 vCPUs (AMD EPYC).", "Our DFT code, r²SCAN+SOC single point with band energies (12 atoms, 3×3×3 k-mesh, bands at 12 k-points): 21 s on 16 vCPUs (AMD EPYC).", "Together these used 16 vCPU-minutes."]}}